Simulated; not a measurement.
{"property": "ideal tensile strength", "host": "InAs", "host_structure": "zinc-blende", "load": "tension along [1 0 0]", "hydrostatic_pressure_GPa": -2, "series": ["The ideal strength of zinc-blende InAs in tension along [1 0 0], by pressure"], "definition": "The crystal is stretched along [1 0 0], which is z, with its atoms and the other five stresses relaxed. The x axis is along [0 1 0]. The pressure, which is negative in tension, is applied first and kept. Strains are from that state, and stresses are beyond it. The ideal strength is the first peak of the true stress against the engineering strain, along a path that keeps the cell's periodicity and the symmetry that the load leaves. It is an upper bound for a crystal with no defects, and real ones usually fail far below it.", "method": "r²SCAN, PBEsol and RPBE each relaxed the crystal and followed its own path, in VASP 6.6.1 (a patched build), in a cell of 2 atoms with 4,096 k-points and Gaussian smearing of 0.1 eV. All values are from plane waves to 600 eV and the PAW datasets In_d_GW and As_d. Stresses were corrected for the basis's Pulay stress. An optimiser of ours relaxed whatever the load's symmetry leaves free, until what was left should change the stress by about 1% or 0.02 GPa, though a point, even the peak, can be some 6% high where the crystal is about to give way. The highest point was then nudged, within that symmetry, and relaxed again more tightly. A fall of under 2% or 0.03 GPa isn't counted as a peak. The peak is the highest calculated point, so its strain can be off by half a step, and its stress can be about 2% low. HSE06 is a single point at r²SCAN's peak, on 125 k-points. Its stress is the slope of its energy along that path, with r²SCAN's change to the finer mesh added, so it only estimates its own peak. The runs had no spin, and at the highest stress a start from parallel moments found no lower state. r²SCAN's path was tested near its highest stress, and further back if it was unstable there. The test took the phonons by finite displacements (Phonopy), at the 16 wavevectors of a supercell of 32 atoms with 27 k-points, and long waves in every direction from the elastic constants under that stress. It misses instabilities at other wavevectors, and any that has healed by that strain. Wavevectors are in the conventional cell's reciprocal vectors. Gaps are those on the k-mesh. There is no spin–orbit coupling, zero-point motion or temperature.", "known_errors": "Values of this sort haven't been checked against measurements. In a sample of cases, a finer k-mesh with less smearing moved most peaks by under 1%, but several metals' by up to 7%. Where a curve pauses, the mesh can also decide whether that pause counts as the first peak, and so change the value severalfold. Single points in a second code, our DFT code, on the same structures gave most peak stresses within 2%, and all over 1 GPa within 6%. Where PBEsol's peak was estimated in the same way as HSE06's, as a test, it missed that functional's own by 1% at the median, but by over 10% in a few cases.", "doubts": ["Some of these results are doubtful; see the notes after them."], "peak_stress_GPa": {"r2SCAN": 14.1, "PBEsol": 12.3, "RPBE": 9.97, "HSE06": 14.6}, "agreement": "The methods span 4.63 GPa, or 36% of their mean size.", "strain_at_the_peak_percent": {"r2SCAN": 35.0, "PBEsol": 32.5, "RPBE": 35.0}, "how_the_path_ends": {"r2SCAN, PBEsol and RPBE": "The stress passes through a smooth peak."}, "earlier_instability": "In r²SCAN no tested phonon or long wave is clearly unstable at a strain of 30.0%, where the stress is 98% of its highest.", "unstrained_crystal": {"space_group": "F-43m (216)", "conventional_cell_to_which_the_indices_refer": {"r2SCAN": {"a_ang": 6.188}, "PBEsol": {"a_ang": 6.167}, "RPBE": {"a_ang": 6.365}}, "structure_r2SCAN": {"cell_ang": [[3.094, 3.094, 0.0], [0.0, 3.094, 3.094], [3.094, 0.0, 3.094]], "atoms_ang": ["In 0.000 0.000 0.000", "As 1.547 1.547 1.547"]}}, "path_r2SCAN": {"columns": ["strain_percent", "stress_GPa", "enthalpy_meV_per_atom", "volume_change_percent", "strain_along_x_percent", "strain_along_y_percent", "the_In–As_bond_that_stretches_most_ang", "gap_eV"], "rows": ["0.0 | 0.0 | 0.0 | 0.0 | 0.0 | 0.0 | 2.679 | 0.0", "1.0 | 0.52 | 0.5 | 0.4 | -0.3 | -0.3 | 2.683 | 0.0", "2.5 | 1.31 | 2.9 | 0.9 | -0.8 | -0.8 | 2.688 | 0.0", "5.0 | 2.71 | 12.0 | 1.9 | -1.5 | -1.5 | 2.699 | 0.0", "7.5 | 4.15 | 27.2 | 2.9 | -2.2 | -2.2 | 2.711 | 0.0", "10.0 | 5.64 | 48.8 | 4.1 | -2.7 | -2.7 | 2.725 | 0.0", "12.5 | 7.1 | 76.5 | 5.4 | -3.2 | -3.2 | 2.741 | 0.0", "15.0 | 8.51 | 110.1 | 6.8 | -3.6 | -3.6 | 2.758 | 0.0", "17.5 | 9.84 | 149.3 | 8.2 | -4.0 | -4.0 | 2.777 | 0.0", "20.0 | 11.0 | 193.6 | 9.8 | -4.3 | -4.3 | 2.797 | 0.0", "22.5 | 12.0 | 242.1 | 11.3 | -4.7 | -4.7 | 2.818 | 0.0", "25.0 | 12.8 | 294.2 | 12.9 | -5.0 | -5.0 | 2.839 | 0.0", "27.5 | 13.4 | 348.8 | 14.5 | -5.3 | -5.3 | 2.861 | 0.0", "30.0 | 13.8 | 404.8 | 15.6 | -5.7 | -5.7 | 2.881 | 0.0", "32.5 | 14.0 | 461.7 | 16.5 | -6.2 | -6.2 | 2.9 | 0.0", "35.0 | 14.1 | 518.5 | 17.4 | -6.7 | -6.7 | 2.92 | 0.0", "37.5 | 13.9 | 574.3 | 17.8 | -7.5 | -7.5 | 2.936 | 0.0", "40.0 | 13.4 | 627.3 | 16.9 | -8.6 | -8.6 | 2.947 | 0.0"]}, "tests_of_stability_r2SCAN": {"columns": ["strain_percent", "lowest_phonon", "stiffness_of_the_softest_long_wave_GPa"], "rows": ["30.0 | 1.03 THz at q = (0, 1, 0) | 3.1"]}, "path_PBEsol_strain_percent_and_stress_GPa": "0.0 0.0; 1.0 0.48; 2.5 1.21; 5.0 2.53; 7.5 3.89; 10.0 5.25; 12.5 6.6; 15.0 7.88; 17.5 9.02; 20.0 10.0; 22.5 10.9; 25.0 11.5; 27.5 11.9; 30.0 12.3; 32.5 12.3; 35.0 12.0", "path_RPBE_strain_percent_and_stress_GPa": "0.0 -0.01; 1.0 0.42; 2.5 1.09; 5.0 2.22; 7.5 3.36; 10.0 4.48; 12.5 5.55; 15.0 6.55; 17.5 7.43; 20.0 8.18; 22.5 8.81; 25.0 9.27; 27.5 9.59; 30.0 9.81; 32.5 9.93; 35.0 9.97; 37.5 9.9; 40.0 9.78; 42.5 9.52", "at_the_highest_stress_r2SCAN": {"space_group": "I-4m2 (119)", "stresses_xx_yy_zz_yz_xz_xy_GPa_tension_positive": [0.0, 0.0, 14.1, 0.0, 0.0, 0.0], "bonds_in_the_cell_with_their_lengths_unstrained_and_here_ang": ["4 In–As: 2.68 to 2.92"], "structure": {"cell_ang": [[2.886, 2.886, 0.0], [0.0, 2.886, 4.177], [2.886, 0.0, 4.177]], "atoms_ang": ["In 0.000 0.000 0.000", "As 1.443 1.443 2.088"]}}, "gaps_there_on_HSE06's_mesh_eV": {"HSE06": 0.0, "r2SCAN": 0.0}, "notes_on_the_results": {"doubts": ["HSE06's estimate is rough, since on its coarser k-mesh the same estimate of r²SCAN's own stress is 7% off."]}, "run_times": ["r²SCAN relaxation of the crystal, in VASP, 2 runs (2 atoms): 88 to 173 s each on 16 vCPUs (AMD EPYC).", "r²SCAN relaxations along the path, in VASP, 2 runs (2 atoms): 549 to 1,227 s each on 16 vCPUs (AMD EPYC).", "r²SCAN single point at the peak, and a trial of moments, in VASP (2 atoms): 270 s on 16 vCPUs (AMD EPYC).", "HSE06 single point at the peak, in VASP (2 atoms): 1,137 s on 32 vCPUs (AMD EPYC).", "r²SCAN single point at the peak, in VASP (2 atoms): 28 s on 16 vCPUs (AMD EPYC).", "r²SCAN phonons and stiffness of the unstrained crystal, in VASP (32 atoms): 4,674 s on 32 vCPUs (AMD EPYC).", "r²SCAN phonons and stiffness of the strained crystal, in VASP (32 atoms): 3,302 s on 32 vCPUs (AMD EPYC).", "PBEsol relaxation of the crystal, in VASP (2 atoms): 51 s on 16 vCPUs (AMD EPYC).", "PBEsol relaxations along the path, in VASP (2 atoms): 628 s on 16 vCPUs (AMD EPYC).", "RPBE relaxation of the crystal, in VASP (2 atoms): 60 s on 16 vCPUs (Intel Xeon).", "RPBE relaxations along the path, in VASP (2 atoms): 666 s on 16 vCPUs (Intel Xeon)."]}